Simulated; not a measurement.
{"material": "P6₄22 TaSi₂(10-10) on P-4m2 AlInP₂(112) [zincblende (110)]", "family": "metals on semiconductors and insulators", "design": {"substrate": "AlInP2", "film": "TaSi2", "fit": 1}, "method": "One abrupt interface between two stoichiometric slabs in vacuum, at 0 K, with the film strained to the substrate. Indices are on the axes of each space group's standard setting. Each crystal was relaxed beforehand in r²SCAN+rVV10 in VASP. The learned potential PET-MAD ranked its faces and endings, and with D3 chose the arrangement, and but for magnetic metals and some other magnets set the film's thinning and inner displacements and each slab's far face, which DFT holds as they are. r²SCAN+rVV10 in our DFT code (PAW, 480 eV, dipole correction) relaxed up to 6 Å on each side of the interface, and the same atoms of each slab alone, for up to three pairs of endings. The values are those of the pair with the highest work of separation less the cost of its two cuts, which is the potential's less what the bare slabs gain in DFT. Band edges are those of the unstrained bulk crystals in HSE06, plus any spin–orbit shift from r²SCAN in VASP, lined up by the atoms' potentials in each slab's middle, and followed to the interface along any field there.", "check_against_measurements": {"summary": "The barriers were compared with published measurements on 249 pairs, whatever face was measured and with a pair's two barriers related by its measured gap, and were 0.45 eV off for electrons and 0.53 for holes (root mean square), with the largest misses on wide gaps. Their differences between two substrates under one metal beat predicting none, though for electrons only narrowly without the gaps of over 5 eV, but those between two metals on one substrate didn't: they were 0.44 eV off against 0.38, though 70% of those measured at 0.2 eV or more had the right sign. The works were compared with those of 62 pairs, mostly from liquid drops on ceramics or glass and then raised by 28% (the median by which the solid metals' calculated surface energies exceed their liquids' measured surface tensions), and were 0.76 J/m² too high on average, most of all on nitrides, SiC and diamond, and their differences were worse than predicting none (1.04 against 0.54 J/m²). The dipole is unchecked. Where two metals' barriers were calculated to differ by 0.65 eV or more, the measured difference was typically a third of that, so a ranking of metals is the calculation's, and may not hold in real contacts. The 25 electron barriers that were calculated at 0.6 eV or less, with 1.5 eV or more for holes, were 0.5 eV too low on average. About a fifth of the library was added after this comparison: most of its magnets, ordered alloys and semimetals, every crystal of over 24 atoms, and those with Pr, Nd or a noble gas. Eleven electron barriers with those metals, seven of them Cr's, were then 0.77 eV off, or 0.43 without Cr on BN, which was 2.2 eV too low. Three more were stopped unfinished.", "properties": {"electron barrier": {"bar": "missed, with an error in a change of substrate of 0.63 eV, against a bar of 0.40 and 1.31 for predicting no change", "least_change_taken_as_resolved": "0.65 eV"}, "hole barrier": {"bar": "missed, with an error in a change of substrate of 0.80 eV, against a bar of 0.40 and 1.71 for predicting no change", "least_change_taken_as_resolved": "0.8 eV"}}, "failed": {"a barrier's change between two metals on one substrate": "an error of 0.44 eV, against a bar of 0.40 and 0.38 for predicting no change", "work of separation": "an error in a change of 1.04 J/m², against a bar of 0.45 and 0.54 for predicting no change"}}, "known_limit": "Against measurements of liquid metals on crystals with a gap, this method's works of separation did worse than predicting no change. They are those of ideal, clean faces, and can be many times the measured ones, above all on diamond, SiC and nitrides.", "warnings": ["AlInP₂ is a small ordered cell, which stands for a crystal whose mixed atoms are usually disordered. Its gap and band edges may differ from a random one's by a few tenths of an eV.", "Nothing tests how far the two crystals would react in time, or whether this interface could be grown. Other faces, endings or oxygen contents can give very different values."], "substrate": {"formula": "AlInP2", "space_group": "P-4m2", "lattice_lengths_A": [4.0, 4.0, 5.688], "face": "(112)", "cells_in_the_ending": 1, "outer_planes_before_relaxing": "AlInP₂, AlInP₂ at 2.1 Å", "on_the_relaxed_bare_face": "each element's outermost atom lies at a depth of 0.0 Å for P, 0.7 Å for In and 0.7 Å for Al", "hse06_gap_eV": 2.19, "r2scan_rvv10_gap_without_spin_orbit_coupling_eV": 1.84, "spin_orbit_coupling_included": true, "bare_ionisation_energy_eV": 5.84, "bare_electron_affinity_eV": 3.65}, "film": {"formula": "TaSi2", "space_group": "P6_422", "lattice_lengths_A": [4.767, 4.767, 6.553], "face": "(10-10)", "cells_in_the_ending": 1, "outer_planes_before_relaxing": "Ta, Si₂ at 0.7 Å, Si at 1.3 Å, Ta₂ at 2.1 Å", "on_the_relaxed_bare_face": "each element's outermost atom lies at a depth of 0.0 Å for Ta and 0.4 Å for Si", "note": "The lattice lengths are the unstrained crystal's, and the bare levels the strained film's.", "bare_work_function_eV": 3.77}, "fit": "3 cells of TaSi₂(10-10) on 2 of AlInP₂(112), with [1-21-3] along [11-1], in 90.7 Å² and 153 atoms; the film is strained by −0.1% and −3.0% in the plane and +0.7% along its normal", "values": {"electron_barrier_eV": 1.14, "hole_barrier_eV": 1.05, "work_of_separation_J_per_m2": 1.83, "shortest_distance_across_A": 2.31, "interface_dipole_eV": -1.02}, "standard_errors": {}, "definitions": {"electron_barrier_eV": "The substrate's conduction edge less the Fermi level.", "hole_barrier_eV": "The Fermi level less the substrate's valence edge.", "work_of_separation_J_per_m2": "The energy to part the interface into two relaxed slabs, with the film still strained.", "shortest_distance_across_A": "The shortest distance between an atom of the substrate and one of the film.", "interface_dipole_eV": "How far joining raises the film's levels against the substrate's, from where a common vacuum level puts them."}, "search": ["the learned potential PET-MAD, with D3's dispersion, relaxed 32 placings of 2 pairs of endings, and has a work of separation of 1.83 J/m² for this one", "AlInP₂ ends, before relaxing and in one cell of its face, in AlInP₂, AlInP₂ at 2.1 Å", "TaSi₂ ends, before relaxing and in one cell of its face, in Ta, Si₂ at 0.7 Å, Si at 1.3 Å, Ta₂ at 2.1 Å", "AlInP₂'s indices are on its ordered cell's axes, and its (112) is the (110) face of its parent zincblende", "TaSi₂ is chiral, and the search may have laid it in either hand"], "other_endings": ["in the same DFT with TaSi₂ ending in Si₂, Si at 0.7 Å, Ta₂ at 1.4 Å, Si at 2.2 Å, which ranks 0.33 J/m² behind: electron barrier 1.20 eV, hole barrier 0.99 eV, dipole −0.29 eV and work of separation 1.49 J/m², with a bare work function of 4.56 eV for TaSi₂ and Si–P nearest across (its joined cell's furthest atom, of In, moved 0.64 Å)"], "bonding": "shortest distance across 2.31 Å (Si–P, the film's atom first); contacts within 1.17 times their covalent radii and 0.7 Å of both atoms' shortest: Si–P 2.2 per nm² at 2.31–2.43 Å, Ta–P 4.4 per nm² at 2.46–2.76 Å, Si–In 1.1 per nm² at 2.61 Å, Si–Al 2.2 per nm² at 2.70–2.71 Å, Ta–Al 1.1 per nm² at 2.77 Å, Ta–In 2.2 per nm² at 2.81–3.17 Å", "structure": {"cell_A": [[0.0, 8.022, 0.0], [-11.313, 0.0, 0.0], [0.0, 0.0, 43.2]], "symbols": "P In Al P P In Al P P In Al P P In Al P P In Al P P In Al P P In Al P P In Al P P In Al P P In Al P P In Al P P In Al P P In Al P P In Al P P In Al P P In Al P P In Al P P In Al P Si Si Si Ta Ta Si Si Si Ta Si Si Si Ta Ta Si Si Si Ta Si Si Si Ta Ta Si Si Si Ta Si Si Si Ta Ta Si Si Si Ta Si Si Si Ta Ta Si Si Si Ta Si Si Si Ta Ta Si Si Si Ta Si Si Si Ta Ta Si Si Si Ta Si Si Si Ta Ta Si Si Si Ta Si Si Si Ta Ta Si Si Si Ta", "substrate_atoms": 72, "positions_from_the_learned_potential_A": [[-1.48, 5.84, 6.86], [-6.05, 7.99, 7.54], [-0.42, 3.91, 7.58], [-1.68, 2.04, 7.02], [-4.26, 3.85, 9.06], [-2.83, 5.94, 9.03], [-2.84, 1.95, 9.08], [-4.23, 0.02, 9.25], [-1.43, 1.86, 11.03], [-5.68, 3.96, 11.18], [-5.67, 7.96, 11.17], [-1.46, 6.05, 11.2], [-4.24, 7.88, 13.06], [-2.83, 1.95, 13.15], [-2.83, 5.96, 13.15], [-4.24, 4.05, 13.24], [-1.41, 5.88, 15.06], [-5.66, 7.98, 15.15], [-5.66, 3.97, 15.15], [-1.41, 2.05, 15.24], [-4.24, 3.89, 17.07], [-2.83, 5.98, 17.16], [-2.83, 1.97, 17.16], [-4.24, 0.06, 17.25], [-1.37, 1.86, 19.07], [-5.67, 3.94, 19.14], [-5.68, 0.01, 19.14], [-1.41, 6.08, 19.25], [-4.27, 7.93, 21.07], [-2.71, 1.9, 21.21], [-2.82, 6.04, 21.15], [-4.06, 4.03, 21.12], [-1.74, 6.15, 23.26], [-5.82, 8.01, 23.06], [-5.59, 3.89, 22.82], [-1.37, 2.47, 23.34], [-7.13, 5.84, 6.86], [-0.39, 7.99, 7.54], [-6.08, 3.91, 7.58], [-7.33, 2.04, 7.02], [-9.92, 3.85, 9.06], [-8.49, 5.94, 9.03], [-8.5, 1.95, 9.08], [-9.89, 0.02, 9.25], [-7.09, 1.86, 11.03], [-0.03, 3.96, 11.18], [-0.02, 7.96, 11.17], [-7.11, 6.05, 11.2], [-9.9, 7.88, 13.06], [-8.48, 1.95, 13.15], [-8.48, 5.96, 13.15], [-9.9, 4.05, 13.24], [-7.07, 5.88, 15.06], [-0.0, 7.98, 15.15], [-0.0, 3.97, 15.15], [-7.07, 2.05, 15.24], [-9.9, 3.89, 17.07], [-8.48, 5.98, 17.16], [-8.48, 1.97, 17.16], [-9.9, 0.06, 17.25], [-7.14, 1.89, 19.11], [-11.3, 3.98, 19.2], [-11.29, 7.97, 19.17], [-7.02, 6.07, 19.21], [-9.87, 7.84, 21.06], [-8.64, 2.04, 21.19], [-8.48, 5.93, 21.06], [-10.02, 4.16, 21.37], [-7.07, 5.78, 22.93], [-10.74, 7.42, 23.45], [-11.24, 4.43, 23.53], [-7.16, 2.19, 23.19], [-9.51, 5.14, 36.34], [-1.31, 6.14, 36.34], [-11.07, 1.62, 35.84], [-0.14, 4.06, 35.12], [-10.69, 7.22, 35.12], [-1.64, 0.29, 34.5], [-1.26, 5.9, 33.7], [-9.57, 5.37, 33.7], [-3.53, 6.97, 33.06], [-0.03, 4.08, 32.42], [-10.79, 7.19, 32.42], [-1.64, 0.29, 31.78], [-9.51, 5.43, 31.02], [-1.32, 5.85, 31.02], [-3.52, 6.98, 30.29], [-10.71, 7.22, 29.6], [-0.11, 4.04, 29.61], [-1.64, 0.29, 28.98], [-9.47, 5.42, 28.28], [-1.35, 5.82, 28.33], [-11.07, 1.61, 27.71], [-0.07, 4.03, 26.86], [-10.75, 7.18, 26.9], [-1.66, 0.35, 26.11], [-1.39, 5.83, 25.7], [-9.52, 5.42, 25.36], [-3.47, 6.95, 24.99], [-5.74, 7.81, 36.34], [-8.85, 0.79, 36.34], [-7.3, 4.3, 35.84], [-7.68, 6.73, 35.12], [-6.92, 1.87, 35.12], [-9.18, 2.96, 34.5], [-8.8, 0.55, 33.7], [-5.8, 0.02, 33.7], [-11.07, 1.62, 33.06], [-7.58, 6.76, 32.42], [-7.02, 1.84, 32.42], [-9.18, 2.96, 31.78], [-5.74, 0.08, 31.02], [-8.86, 0.5, 31.02], [-11.07, 1.62, 30.29], [-6.94, 1.89, 29.61], [-7.66, 6.72, 29.59], [-9.18, 2.97, 28.98], [-5.7, 0.08, 28.34], [-8.9, 0.5, 28.31], [-7.3, 4.32, 27.67], [-7.65, 6.78, 26.89], [-6.95, 1.84, 26.95], [-9.13, 2.96, 26.11], [-8.9, 0.56, 25.52], [-5.64, 0.03, 25.66], [-11.1, 1.72, 25.04], [-1.97, 2.46, 36.34], [-5.08, 3.46, 36.34], [-3.53, 6.97, 35.84], [-3.91, 1.38, 35.12], [-3.14, 4.54, 35.12], [-5.41, 5.63, 34.5], [-5.03, 3.23, 33.7], [-2.03, 2.69, 33.7], [-7.3, 4.3, 33.06], [-3.8, 1.41, 32.42], [-3.25, 4.51, 32.42], [-5.41, 5.64, 31.78], [-1.97, 2.75, 31.02], [-5.09, 3.17, 31.02], [-7.3, 4.3, 30.28], [-3.17, 4.56, 29.62], [-3.88, 1.38, 29.62], [-5.41, 5.64, 28.99], [-1.93, 2.77, 28.31], [-5.13, 3.18, 28.32], [-3.53, 6.99, 27.69], [-3.86, 1.42, 26.93], [-3.23, 4.53, 26.95], [-5.41, 5.63, 26.11], [-5.08, 3.23, 25.5], [-2.09, 2.75, 25.5], [-7.29, 4.26, 24.91]], "relaxed_positions_A": [[-1.48, 5.84, 6.86], [-6.05, 7.99, 7.54], [-0.42, 3.91, 7.58], [-1.68, 2.04, 7.02], [-4.26, 3.85, 9.06], [-2.83, 5.94, 9.03], [-2.84, 1.95, 9.08], [-4.23, 0.02, 9.25], [-1.43, 1.86, 11.03], [-5.68, 3.96, 11.18], [-5.67, 7.96, 11.17], [-1.46, 6.05, 11.2], [-4.24, 7.88, 13.06], [-2.83, 1.95, 13.15], [-2.83, 5.96, 13.15], [-4.24, 4.05, 13.24], [-1.41, 5.88, 15.06], [-5.66, 7.98, 15.15], [-5.66, 3.97, 15.15], [-1.41, 2.05, 15.24], [-4.24, 3.89, 17.07], [-2.83, 5.98, 17.16], [-2.83, 1.97, 17.16], [-4.24, 0.06, 17.25], [-1.38, 1.85, 19.06], [-5.65, 3.94, 19.16], [-5.68, -0.0, 19.14], [-1.41, 6.08, 19.25], [-4.25, 7.93, 21.06], [-2.69, 1.9, 21.21], [-2.82, 6.04, 21.14], [-4.05, 4.03, 21.14], [-1.72, 6.16, 23.28], [-5.74, 7.95, 23.1], [-5.55, 3.84, 22.87], [-1.35, 2.41, 23.37], [-7.13, 5.84, 6.86], [-0.39, 7.99, 7.54], [-6.08, 3.91, 7.58], [-7.33, 2.04, 7.02], [-9.92, 3.85, 9.06], [-8.49, 5.94, 9.03], [-8.5, 1.95, 9.08], [-9.89, 0.02, 9.25], [-7.09, 1.86, 11.03], [-0.03, 3.96, 11.18], [-0.02, 7.96, 11.17], [-7.11, 6.05, 11.2], [-9.9, 7.88, 13.06], [-8.48, 1.95, 13.15], [-8.48, 5.96, 13.15], [-9.9, 4.05, 13.24], [-7.07, 5.88, 15.06], [0.0, 7.98, 15.15], [0.0, 3.97, 15.15], [-7.07, 2.05, 15.24], [-9.9, 3.89, 17.07], [-8.48, 5.98, 17.16], [-8.48, 1.97, 17.16], [-9.9, 0.06, 17.25], [-7.13, 1.89, 19.12], [-11.32, 3.97, 19.18], [-11.3, 7.96, 19.16], [-7.02, 6.05, 19.22], [-9.87, 7.82, 21.05], [-8.62, 2.01, 21.21], [-8.48, 5.9, 21.07], [-10.03, 4.13, 21.34], [-7.05, 5.74, 22.93], [-10.76, 7.53, 23.42], [-11.26, 4.41, 23.46], [-7.14, 2.14, 23.21], [-9.53, 5.16, 36.45], [-1.33, 6.16, 36.45], [-11.09, 1.65, 35.95], [-0.15, 4.08, 35.23], [-10.7, 7.24, 35.23], [-1.66, 0.31, 34.61], [-1.27, 5.92, 33.81], [-9.58, 5.39, 33.81], [-3.54, 7.0, 33.17], [-0.05, 4.11, 32.53], [-10.81, 7.21, 32.52], [-1.66, 0.31, 31.89], [-9.52, 5.45, 31.13], [-1.33, 5.87, 31.13], [-3.54, 6.99, 30.38], [-10.72, 7.23, 29.67], [-0.13, 4.07, 29.69], [-1.66, 0.31, 29.06], [-9.48, 5.45, 28.34], [-1.37, 5.85, 28.39], [-11.08, 1.63, 27.81], [-0.1, 4.04, 26.94], [-10.77, 7.22, 26.96], [-1.68, 0.34, 26.22], [-1.38, 5.78, 25.65], [-9.59, 5.48, 25.31], [-3.47, 6.96, 25.08], [-5.76, 7.83, 36.45], [-8.87, 0.81, 36.45], [-7.32, 4.32, 35.95], [-7.69, 6.75, 35.23], [-6.93, 1.89, 35.23], [-9.2, 2.98, 34.61], [-8.81, 0.58, 33.81], [-5.81, 0.04, 33.81], [-11.08, 1.65, 33.17], [-7.59, 6.78, 32.53], [-7.04, 1.86, 32.52], [-9.2, 2.99, 31.89], [-5.75, 0.1, 31.13], [-8.87, 0.52, 31.13], [-11.08, 1.64, 30.38], [-6.96, 1.9, 29.68], [-7.69, 6.76, 29.66], [-9.2, 2.99, 29.06], [-5.71, 0.11, 28.41], [-8.92, 0.53, 28.36], [-7.32, 4.34, 27.73], [-7.67, 6.81, 26.93], [-6.94, 1.88, 26.99], [-9.15, 2.99, 26.18], [-8.93, 0.56, 25.52], [-5.63, 0.02, 25.71], [-11.1, 1.7, 25.14], [-1.99, 2.49, 36.45], [-5.1, 3.49, 36.45], [-3.55, 6.99, 35.95], [-3.92, 1.41, 35.23], [-3.16, 4.56, 35.23], [-5.43, 5.66, 34.61], [-5.04, 3.25, 33.81], [-2.04, 2.72, 33.81], [-7.31, 4.32, 33.17], [-3.82, 1.43, 32.53], [-3.26, 4.54, 32.52], [-5.43, 5.66, 31.89], [-1.98, 2.78, 31.13], [-5.1, 3.2, 31.13], [-7.31, 4.33, 30.37], [-3.19, 4.57, 29.7], [-3.9, 1.41, 29.68], [-5.43, 5.66, 29.05], [-1.95, 2.79, 28.4], [-5.16, 3.2, 28.39], [-3.54, 7.01, 27.77], [-3.9, 1.45, 26.99], [-3.23, 4.56, 27.01], [-5.43, 5.62, 26.17], [-5.07, 3.28, 25.46], [-2.06, 2.78, 25.53], [-7.33, 4.28, 24.96]], "largest_force_eV_per_A": 0.071}, "run_times": ["structure search with the learned potential PET-MAD and D3 (153 atoms): 235 s on 16 vCPUs (Intel Xeon).", "r²SCAN+rVV10 potentials and edges of a bulk crystal in our DFT code (4 atoms): 5 s on 16 vCPUs (AMD EPYC).", "HSE06 band edges of a bulk crystal in our DFT code (4 atoms): 7 s on 16 vCPUs (AMD EPYC).", "r²SCAN+rVV10 relaxation of a slab in our DFT code, 5 runs (72 to 153 atoms): 36 to 247 s each on 16 vCPUs (AMD EPYC, Intel Xeon).", "r²SCAN+rVV10 single point of a slab in our DFT code, 5 runs (72 to 153 atoms): 57 to 391 s each on 16 vCPUs (Intel Xeon)."]}